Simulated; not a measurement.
{"series": "On MgCl₂(10-14), one Mg atom takes one CO after another", "what_changes": "their number", "about": "These values are gathered from the members' own records, and the series may have further members that aren't given here. A pair of members is compared in the methods that have both. The methods disagree on it if two put it in opposite orders, each by more than any stated margin, and it's otherwise too close to tell if one is within that margin. Signs are counted likewise. A percentage is null where the mean size is within the margin. Agreement between methods doesn't show that they're right.", "quantities": [{"quantity": "the energy to take up the last ligand, in eV", "methods_and_checks": ["A model of a step in thermal atomic layer etching. Materials and reagents are varied systematically, so this pair needn't be a known or workable etch. Each value is the energy of its equation's right side less the left, so a large positive one is a very unfavourable step. What isn't in square brackets is a gas. Each gas is the one written molecule, though some would condense or form dimers, as those of Al and Ga do strongly. Plane-wave PAW DFT, with no zero-point terms. Learned potentials proposed the structures, r²SCAN+rVV10 converged them, and any other method is a single point on those. RPBE has no dispersion term, so can put a state that dispersion binds, as it does a large adsorbed molecule, far too high. This sort of step hasn't been checked against measurements on surfaces. With two or more ligands on the atom, one search alone can miss a far lower form. "], "members": [{"member": "1", "note": "[surface] + CO → [Mg with 1 CO].", "r²SCAN+rVV10": -0.44, "HSE06-D3(BJ)": -0.42, "rev-vdW-DF2": -0.38, "RPBE": -0.13, "ωB97M-V": -0.39}, {"member": "2", "note": "[Mg with 1 CO] + CO → [Mg with 2 CO]. With 2 CO, 1 of the surface's own Cl has gone to a new site, and that state's energy includes this, on which the methods can differ much. In r²SCAN+rVV10 the last CO's uptake costs energy. Only forms that hold it on this Mg atom were counted, so that state may be a forced one, whose energy includes the cost of opening the site, or a lower form was missed. The bonds that tie the atom to the surface fall from 5 to 4. By a learned potential, the surface with 2 CO on its Mg atom is metastable by about 0.7 eV.", "r²SCAN+rVV10": 0.33, "HSE06-D3(BJ)": 0.41, "rev-vdW-DF2": 0.36, "RPBE": 0.7, "ωB97M-V": 0.47}], "agreement": {"margin": 0.03, "all methods but RPBE": {"on_each_member's_sign": {"agree": 2, "disagree": 0}, "on_each_pair's_order": {"agree": 1, "disagree": 0}}, "all methods": {"on_each_member's_sign": {"agree": 2, "disagree": 0}, "on_each_pair's_order": {"agree": 1, "disagree": 0}}, "HSE06-D3(BJ) against r²SCAN+rVV10": {"on_each_member's_sign": {"agree": 2, "disagree": 0}, "on_each_pair's_order": {"agree": 1, "disagree": 0}, "mean_difference": 0.05, "mean_absolute_difference_as_percent_of_the_mean_size": 13.0, "mean_absolute_difference_in_changes_between_members_as_percent_of_their_mean_size": 7.8}, "rev-vdW-DF2 against r²SCAN+rVV10": {"on_each_member's_sign": {"agree": 2, "disagree": 0}, "on_each_pair's_order": {"agree": 1, "disagree": 0}, "mean_difference": 0.045, "mean_absolute_difference_as_percent_of_the_mean_size": 11.7, "mean_absolute_difference_in_changes_between_members_as_percent_of_their_mean_size": 3.9}, "ωB97M-V against r²SCAN+rVV10": {"on_each_member's_sign": {"agree": 2, "disagree": 0}, "on_each_pair's_order": {"agree": 1, "disagree": 0}, "mean_difference": 0.095, "mean_absolute_difference_as_percent_of_the_mean_size": 24.7, "mean_absolute_difference_in_changes_between_members_as_percent_of_their_mean_size": 11.7}, "RPBE against r²SCAN+rVV10": {"on_each_member's_sign": {"agree": 2, "disagree": 0}, "on_each_pair's_order": {"agree": 1, "disagree": 0}, "mean_difference": 0.34, "mean_absolute_difference_as_percent_of_the_mean_size": 88.3, "mean_absolute_difference_in_changes_between_members_as_percent_of_their_mean_size": 7.8}}}, {"quantity": "the energy for the atom to leave with its ligands, in eV", "methods_and_checks": ["A model of a step in thermal atomic layer etching. Materials and reagents are varied systematically, so this pair needn't be a known or workable etch. Each value is the energy of its equation's right side less the left, so a large positive one is a very unfavourable step. What isn't in square brackets is a gas. Each gas is the one written molecule, though some would condense or form dimers, as those of Al and Ga do strongly. Plane-wave PAW DFT, with no zero-point terms. Learned potentials proposed the structures, r²SCAN+rVV10 converged them, and any other method is a single point on those. RPBE has no dispersion term, so can put a state that dispersion binds, as it does a large adsorbed molecule, far too high. This sort of step hasn't been checked against measurements on surfaces. With two or more ligands on the atom, one search alone can miss a far lower form. "], "members": [{"member": "1", "note": "[Mg with 1 CO] → [vacancy] + MgCl₂(CO).", "r²SCAN+rVV10": 3.34, "HSE06-D3(BJ)": 3.44, "rev-vdW-DF2": 3.03, "RPBE": 1.8, "ωB97M-V": 3.39}, {"member": "2", "note": "[Mg with 2 CO] → [vacancy] + MgCl₂(CO)₂. With 2 CO, 1 of the surface's own Cl has gone to a new site, and that state's energy includes this, on which the methods can differ much. In r²SCAN+rVV10 the last CO's uptake costs energy. Only forms that hold it on this Mg atom were counted, so that state may be a forced one, whose energy includes the cost of opening the site, or a lower form was missed. The bonds that tie the atom to the surface fall from 5 to 4. By a learned potential, the surface with 2 CO on its Mg atom is metastable by about 0.7 eV.", "r²SCAN+rVV10": 2.56, "HSE06-D3(BJ)": 2.61, "rev-vdW-DF2": 2.27, "RPBE": 0.83, "ωB97M-V": 2.55}], "agreement": {"margin": 0.03, "all methods but RPBE": {"on_each_member's_sign": {"agree": 2, "disagree": 0}, "on_each_pair's_order": {"agree": 1, "disagree": 0}}, "all methods": {"on_each_member's_sign": {"agree": 2, "disagree": 0}, "on_each_pair's_order": {"agree": 1, "disagree": 0}}, "HSE06-D3(BJ) against r²SCAN+rVV10": {"on_each_member's_sign": {"agree": 2, "disagree": 0}, "on_each_pair's_order": {"agree": 1, "disagree": 0}, "mean_difference": 0.075, "mean_absolute_difference_as_percent_of_the_mean_size": 2.5, "mean_absolute_difference_in_changes_between_members_as_percent_of_their_mean_size": 6.4}, "rev-vdW-DF2 against r²SCAN+rVV10": {"on_each_member's_sign": {"agree": 2, "disagree": 0}, "on_each_pair's_order": {"agree": 1, "disagree": 0}, "mean_difference": -0.3, "mean_absolute_difference_as_percent_of_the_mean_size": 10.2, "mean_absolute_difference_in_changes_between_members_as_percent_of_their_mean_size": 2.6}, "ωB97M-V against r²SCAN+rVV10": {"on_each_member's_sign": {"agree": 2, "disagree": 0}, "on_each_pair's_order": {"agree": 1, "disagree": 0}, "mean_difference": 0.02, "mean_absolute_difference_as_percent_of_the_mean_size": 1.0, "mean_absolute_difference_in_changes_between_members_as_percent_of_their_mean_size": 7.7}, "RPBE against r²SCAN+rVV10": {"on_each_member's_sign": {"agree": 2, "disagree": 0}, "on_each_pair's_order": {"agree": 1, "disagree": 0}, "mean_difference": -1.63, "mean_absolute_difference_as_percent_of_the_mean_size": 55.4, "mean_absolute_difference_in_changes_between_members_as_percent_of_their_mean_size": 24.4}}}, {"quantity": "the energy of the whole removal from this site, in eV", "methods_and_checks": ["A model of a step in thermal atomic layer etching. Materials and reagents are varied systematically, so this pair needn't be a known or workable etch. Each value is the energy of its equation's right side less the left, so a large positive one is a very unfavourable step. What isn't in square brackets is a gas. Each gas is the one written molecule, though some would condense or form dimers, as those of Al and Ga do strongly. Plane-wave PAW DFT, with no zero-point terms. Learned potentials proposed the structures, r²SCAN+rVV10 converged them, and any other method is a single point on those. RPBE has no dispersion term, so can put a state that dispersion binds, as it does a large adsorbed molecule, far too high. This sort of step hasn't been checked against measurements on surfaces. With two or more ligands on the atom, one search alone can miss a far lower form. "], "members": [{"member": "1", "note": "[surface] + CO → [vacancy] + MgCl₂(CO).", "r²SCAN+rVV10": 2.9, "HSE06-D3(BJ)": 3.03, "rev-vdW-DF2": 2.65, "RPBE": 1.67, "ωB97M-V": 3.0}, {"member": "2", "note": "[surface] + 2 CO → [vacancy] + MgCl₂(CO)₂.", "r²SCAN+rVV10": 2.44, "HSE06-D3(BJ)": 2.61, "rev-vdW-DF2": 2.25, "RPBE": 1.4, "ωB97M-V": 2.62}], "agreement": {"margin": 0.03, "all methods but RPBE": {"on_each_member's_sign": {"agree": 2, "disagree": 0}, "on_each_pair's_order": {"agree": 1, "disagree": 0}}, "all methods": {"on_each_member's_sign": {"agree": 2, "disagree": 0}, "on_each_pair's_order": {"agree": 1, "disagree": 0}}, "HSE06-D3(BJ) against r²SCAN+rVV10": {"on_each_member's_sign": {"agree": 2, "disagree": 0}, "on_each_pair's_order": {"agree": 1, "disagree": 0}, "mean_difference": 0.15, "mean_absolute_difference_as_percent_of_the_mean_size": 5.6, "mean_absolute_difference_in_changes_between_members_as_percent_of_their_mean_size": 8.7}, "rev-vdW-DF2 against r²SCAN+rVV10": {"on_each_member's_sign": {"agree": 2, "disagree": 0}, "on_each_pair's_order": {"agree": 1, "disagree": 0}, "mean_difference": -0.22, "mean_absolute_difference_as_percent_of_the_mean_size": 8.2, "mean_absolute_difference_in_changes_between_members_as_percent_of_their_mean_size": 13.0}, "ωB97M-V against r²SCAN+rVV10": {"on_each_member's_sign": {"agree": 2, "disagree": 0}, "on_each_pair's_order": {"agree": 1, "disagree": 0}, "mean_difference": 0.14, "mean_absolute_difference_as_percent_of_the_mean_size": 5.2, "mean_absolute_difference_in_changes_between_members_as_percent_of_their_mean_size": 17.4}, "RPBE against r²SCAN+rVV10": {"on_each_member's_sign": {"agree": 2, "disagree": 0}, "on_each_pair's_order": {"agree": 1, "disagree": 0}, "mean_difference": -1.14, "mean_absolute_difference_as_percent_of_the_mean_size": 42.5, "mean_absolute_difference_in_changes_between_members_as_percent_of_their_mean_size": 41.3}}}, {"quantity": "the energy of the whole removal from the bulk crystal, in eV", "methods_and_checks": ["A model of a step in thermal atomic layer etching. Materials and reagents are varied systematically, so this pair needn't be a known or workable etch. Each value is the energy of its equation's right side less the left, so a large positive one is a very unfavourable step. What isn't in square brackets is a gas. Each gas is the one written molecule, though some would condense or form dimers, as those of Al and Ga do strongly. Plane-wave PAW DFT, with no zero-point terms. Learned potentials proposed the structures, r²SCAN+rVV10 converged them, and any other method is a single point on those. RPBE has no dispersion term, so can put a state that dispersion binds, as it does a large adsorbed molecule, far too high. This sort of step hasn't been checked against measurements on surfaces. With two or more ligands on the atom, one search alone can miss a far lower form. "], "members": [{"member": "1", "note": "[Mg's share of the crystal] + CO → MgCl₂(CO).", "r²SCAN+rVV10": 2.22, "HSE06-D3(BJ)": 2.33, "rev-vdW-DF2": 1.99, "RPBE": 1.21, "ωB97M-V": 2.31}, {"member": "2", "note": "[Mg's share of the crystal] + 2 CO → MgCl₂(CO)₂.", "r²SCAN+rVV10": 1.77, "HSE06-D3(BJ)": 1.91, "rev-vdW-DF2": 1.6, "RPBE": 0.94, "ωB97M-V": 1.93}], "agreement": {"margin": 0.03, "all methods but RPBE": {"on_each_member's_sign": {"agree": 2, "disagree": 0}, "on_each_pair's_order": {"agree": 1, "disagree": 0}}, "all methods": {"on_each_member's_sign": {"agree": 2, "disagree": 0}, "on_each_pair's_order": {"agree": 1, "disagree": 0}}, "HSE06-D3(BJ) against r²SCAN+rVV10": {"on_each_member's_sign": {"agree": 2, "disagree": 0}, "on_each_pair's_order": {"agree": 1, "disagree": 0}, "mean_difference": 0.125, "mean_absolute_difference_as_percent_of_the_mean_size": 6.3, "mean_absolute_difference_in_changes_between_members_as_percent_of_their_mean_size": 6.7}, "rev-vdW-DF2 against r²SCAN+rVV10": {"on_each_member's_sign": {"agree": 2, "disagree": 0}, "on_each_pair's_order": {"agree": 1, "disagree": 0}, "mean_difference": -0.2, "mean_absolute_difference_as_percent_of_the_mean_size": 10.0, "mean_absolute_difference_in_changes_between_members_as_percent_of_their_mean_size": 13.3}, "ωB97M-V against r²SCAN+rVV10": {"on_each_member's_sign": {"agree": 2, "disagree": 0}, "on_each_pair's_order": {"agree": 1, "disagree": 0}, "mean_difference": 0.125, "mean_absolute_difference_as_percent_of_the_mean_size": 6.3, "mean_absolute_difference_in_changes_between_members_as_percent_of_their_mean_size": 15.6}, "RPBE against r²SCAN+rVV10": {"on_each_member's_sign": {"agree": 2, "disagree": 0}, "on_each_pair's_order": {"agree": 1, "disagree": 0}, "mean_difference": -0.92, "mean_absolute_difference_as_percent_of_the_mean_size": 46.1, "mean_absolute_difference_in_changes_between_members_as_percent_of_their_mean_size": 40.0}}}]}